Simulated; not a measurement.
{"property": "how strain changes a point defect's energies", "host": "orthorhombic Si2N2O", "formula": "Si2N2O", "defect": "F on a site of O paired with a vacancy of Si", "symbol": "F_O–v_Si", "method": "Plane-wave PAW DFT, in a supercell of 160 sites with one k-point away from Γ, Gaussian smearing of 0.01 eV and no symmetry, at 0 K and without vibrations, dispersion or spin–orbit coupling. Each charge starts from its own lowest site, structure and spin, which a search of many sites, rebonded shapes and random moves had found in r²SCAN and HSE06, without strain and with an older build. HSE06 relaxed the atoms to 0.005 eV/Å without strain, and to 0.01 at each strain of the series. DD-r²SCAN and r²SCAN each moved the atoms again, without strain. Each method has its own lattice and elastic constants, and its cutoff's middle is 510 eV in HSE06, 570 eV in DD-r²SCAN and 570 eV in r²SCAN. DD-r²SCAN is a dielectric-dependent global hybrid on r²SCAN, whose 31.1% of exact exchange is the inverse of r²SCAN's optical permittivity. Each relaxed cell was searched for lower electronic states, with an open shell's net spin held. A strained one starts from the unstrained structure and magnetic order, so another form may come lower under strain. Dipoles come from the stress less the perfect supercell's, averaged over the defect's own symmetry. Charged formation energies have Kumagai and Oba's correction, with r²SCAN's static permittivity and its slope in the strain. Their dipoles take the band edge's own slope, in place of the program's estimated offset.", "known_error": "Against measurements, and as a share of their mean size, HSE06 missed the volumes of 12 dopants in Si, Ge, GaAs and diamond by 20% on average, the pressure shifts of 16 levels in Si, Ge, GaAs and InP by 19%, and the traceless dipoles of 6 defects in Si and diamond by 26%, with every clear sign right. Most of those levels' shifts are largely the band's own. No other host was checked, and so no oxide or nitride.", "definitions": "Strain and stress are positive in tension. The conventional cell's a lies along x and its b in the plane of x and y, and tensors are listed as xx, yy, zz, yz, xz and xy. The elastic dipole is minus the formation energy's slope in the strain, with the atoms' chemical potentials fixed. The relaxation volume is that energy's slope in the pressure, where 1 Å³ is 6.24 meV/GPa. It's the crystal's change of volume at a fixed number of sites. An atom's listed neighbours are only its nearest, and may leave out bonds that are over about a tenth longer. So these volumes and the series leave out the new site that a vacancy's atom may take elsewhere, which its formation volume and enthalpy would include. A charged defect's values depend on where its electrons go, and have the Fermi level tied to the valence band's top unless they name the conduction band. Where a strain splits either edge, dipoles and slopes take its mean, while the series takes the highest valence state and the lowest conduction one. Under biaxial strain the crystal is a film on the named plane with a free face, and under uniaxial stress a bar along the named direction with free sides, both by linear elasticity. The values hold only for the printed form and its copies under the host's symmetry. Any form on an unlike site or along an unlike bond wasn't strained, though it can lie close in energy and have slopes of the other sign.", "notes": ["By the search it can also take the charge -3, 0 and +1, at which it wasn't strained.", "All the methods share a supercell and k-point that needn't have the host's symmetry. Where an unpaired electron has nearly equal orbitals to choose from, that can pick one or turn the dipole."], "host_crystal": {"space_group": "Cmc2_1", "a_b_c_Å": {"HSE06": [8.887, 5.506, 4.857], "DD-r²SCAN": [8.832, 5.474, 4.829], "r²SCAN": [8.885, 5.501, 4.856]}, "volume_per_atom_Å3": {"HSE06": 11.88, "DD-r²SCAN": 11.67, "r²SCAN": 11.87}, "bulk_modulus_GPa": {"HSE06": 143, "DD-r²SCAN": 147, "r²SCAN": 134}, "elastic_constants_in_HSE06_GPa": {"C11": 337, "C12": 91, "C13": 59, "C22": 260, "C23": 39, "C33": 337, "C44": 143, "C55": 64, "C66": 80}, "band_gap_eV": {"HSE06": 6.59, "DD-r²SCAN": 8.2, "r²SCAN": 5.63}, "gap_under_pressure_meV_per_GPa": {"HSE06": 57.8, "DD-r²SCAN": 63.2, "r²SCAN": 66.4}, "dipole_to_add_per_unit_charge_for_the_conduction_band_in_HSE06_eV": [11.1, 5.8, 9.1, 0.0, 0.0, 0.0]}, "states": [{"charge": -1, "net_spin_μB": 2, "structure_in_HSE06": {"point_group_within_0.04_Å": "1", "in_words": "One F has 1 Si at 1.57 Å, and lies 0.17 Å from a site of O, which in the perfect crystal has 2 neighbours at a mean 1.62 Å. A site of Si, which in the perfect crystal has 4 neighbours at a mean 1.70 Å, is empty, with 1 F at 1.79 Å and 3 N at 1.81 to 1.95 Å from its middle. The largest moments, in μB, are 0.70 on N, 0.69 on N and 0.14 on N.", "nearest_atoms_Å": ["F 0.86 0.20 -0.14", "Si 2.37 -0.17 0.13", "N -1.95 1.06 -0.62", "N -1.17 -1.81 -0.60", "N -1.15 -0.31 2.05"]}, "Bader_charges_and_volumes_in_HSE06": "F -0.88 e and 16.6 Å³; the perfect host's N -2.39 e and 17.4 Å³; the perfect host's O -1.69 e and 17.7 Å³; the perfect host's Si +3.24 e and 3.0 Å³", "elastic_dipole_eV": {"HSE06": [8.4, 2.1, 4.1, -0.5, 0.1, -1.1], "DD-r²SCAN": [8.3, 2.4, 4.0, -0.8, 0.2, -1.5], "r²SCAN": [7.7, 1.2, 3.3, -0.5, 0.1, -0.9]}, "relaxation_volume_Å3": {"HSE06": 4.9, "DD-r²SCAN": 4.8, "r²SCAN": 4.3}, "relaxation_volume_with_the_Fermi_level_at_the_conduction_band_Å3": {"HSE06": -4.4, "DD-r²SCAN": -5.3, "r²SCAN": -6.3}, "slopes_of_the_formation_energy": {"meV_per_%_of_biaxial_strain": {"(0 0 1)": {"HSE06": -93, "DD-r²SCAN": -96, "r²SCAN": -81}}, "meV_per_%_of_strain_under_uniaxial_stress": {"[1 0 0]": {"HSE06": -72, "DD-r²SCAN": -70, "r²SCAN": -69}}}}, {"charge": -2, "net_spin_μB": 1, "structure_in_HSE06": {"point_group_within_0.04_Å": "1", "in_words": "One F has 1 Si at 1.57 Å, and lies 0.21 Å from a site of O, which in the perfect crystal has 2 neighbours at a mean 1.62 Å. A site of Si, which in the perfect crystal has 4 neighbours at a mean 1.70 Å, is empty, with 3 N at 1.81 to 1.92 Å and 1 F at 1.81 Å from its middle. The largest moments, in μB, are 0.69 on N.", "nearest_atoms_Å": ["F 0.87 0.23 -0.15", "Si 2.36 -0.19 0.13", "N -1.14 -1.85 -0.57", "N -2.01 1.10 -0.60", "N -1.14 -0.33 2.03"]}, "Bader_charges_and_volumes_in_HSE06": "F -0.88 e and 16.7 Å³", "elastic_dipole_eV": {"HSE06": [12.2, 8.2, 3.4, -0.7, -0.2, -0.4], "DD-r²SCAN": [12.4, 8.3, 3.4, -0.4, -0.3, -0.5], "r²SCAN": [11.6, 8.2, 3.0, -1.2, -0.3, -0.5]}, "relaxation_volume_Å3": {"HSE06": 8.5, "DD-r²SCAN": 8.5, "r²SCAN": 8.9}, "relaxation_volume_with_the_Fermi_level_at_the_conduction_band_Å3": {"HSE06": -10.0, "DD-r²SCAN": -11.8, "r²SCAN": -12.4}, "slopes_of_the_formation_energy": {"meV_per_%_of_biaxial_strain": {"(0 0 1)": {"HSE06": -194, "DD-r²SCAN": -198, "r²SCAN": -190}}, "meV_per_%_of_strain_under_uniaxial_stress": {"[1 0 0]": {"HSE06": -90, "DD-r²SCAN": -93, "r²SCAN": -87}}}}], "levels": [{"transition": "(-1/-2)", "above_the_valence_band_eV": {"HSE06": 2.76, "DD-r²SCAN": 3.78, "r²SCAN": 2.18}, "growth_of_its_distance_from_the_valence_band_meV_per_GPa": {"HSE06": 23, "DD-r²SCAN": 23, "r²SCAN": 29}, "growth_of_its_distance_from_the_conduction_band_meV_per_GPa": {"HSE06": 35, "DD-r²SCAN": 40, "r²SCAN": 38}}], "agreement_of_the_methods": "Each of the defect's volumes and slopes has 3 methods. Of the 10 that aren't close to zero, they agree on every sign, and their range is a median 12% of the largest size. They agree on the order of the charges' volumes. With r²SCAN in a supercell of 320 sites with its own shape and k-point, the relaxation volume of the charge -1 is 4.1 Å³ against 4.3, which differs by 1% of the host's volume per atom. Its dipole's components change by up to 0.2 eV and its principal values by 0.1, of at most 7.8. With r²SCAN in a supercell of 320 sites with its own shape and k-point, the relaxation volume of the charge -2 is 8.5 Å³ against 8.9, which differs by 3% of the host's volume per atom. Its dipole's components change by up to 0.3 eV and its principal values by 0.3, of at most 11.6.", "series_in_HSE06": {"hydrostatic_pressure": {"volume_change_%": [-1.5, 0.0, 1.5], "pressure_GPa": [2.08, 0.0, -2.21], "band_gap_eV": [6.716, 6.587, 6.467], "charge_-1": {"change_in_formation_energy_meV": [54, 0, -76], "mean_distance_from_F_to_its_1_nearest_Si_Å": [1.573, 1.574, 1.575], "mean_distance_from_an_empty_site_of_Si_to_its_neighbours_Å": [1.818, 1.839, 1.863]}, "charge_-2": {"change_in_formation_energy_meV": [104, 0, -120], "mean_distance_from_F_to_its_1_nearest_Si_Å": [1.57, 1.571, 1.572], "mean_distance_from_an_empty_site_of_Si_to_its_neighbours_Å": [1.839, 1.856, 1.875]}, "(-1/-2)_above_the_valence_band_eV": [2.812, 2.761, 2.717]}, "biaxial_strain_on_(0 0 1)": {"strain_%": [-2.0, -1.0, 0.0, 1.0, 2.0], "stress_GPa": [-6.86, -3.59, 0.0, 3.87, 7.85], "volume_change_per_unit_strain": 1.71, "band_gap_eV": [6.892, 6.735, 6.587, 6.447, 6.306], "rise_of_the_valence_top_beyond_its_mean_slope_meV": [-27, -7, 0, -6, -22], "charge_-1": {"change_in_formation_energy_meV": [84, 65, 0, -122, -306], "mean_distance_from_F_to_its_1_nearest_Si_Å": [1.569, 1.571, 1.574, 1.577, 1.579], "mean_distance_from_an_empty_site_of_Si_to_its_neighbours_Å": [1.798, 1.816, 1.839, 1.869, 1.902]}, "charge_-2": {"change_in_formation_energy_meV": [330, 177, 0, -213, -473], "mean_distance_from_F_to_its_1_nearest_Si_Å": [1.567, 1.568, 1.571, 1.573, 1.576], "mean_distance_from_an_empty_site_of_Si_to_its_neighbours_Å": [1.83, 1.84, 1.856, 1.878, 1.906]}, "(-1/-2)_above_the_valence_band_eV": [3.007, 2.874, 2.761, 2.67, 2.595]}, "uniaxial_stress_along_[1 0 0]": {"strain_%": [-1.0, 0.0, 1.0], "stress_GPa": [-2.97, 0.0, 3.0], "volume_change_per_unit_strain": 0.53, "band_gap_eV": [6.659, 6.587, 6.501], "charge_-1": {"change_in_formation_energy_meV": [59, 0, -82], "mean_distance_from_F_to_its_1_nearest_Si_Å": [1.572, 1.574, 1.576], "mean_distance_from_an_empty_site_of_Si_to_its_neighbours_Å": [1.829, 1.839, 1.851]}, "charge_-2": {"change_in_formation_energy_meV": [77, 0, -101], "mean_distance_from_F_to_its_1_nearest_Si_Å": [1.569, 1.571, 1.572], "mean_distance_from_an_empty_site_of_Si_to_its_neighbours_Å": [1.845, 1.856, 1.868]}, "(-1/-2)_above_the_valence_band_eV": [2.779, 2.761, 2.742]}}, "run_times": ["HSE06 relaxation and search for lower states of the perfect supercell, in the DFT code (160 atoms): 24 s on one H200.", "HSE06 relaxation and search for lower states, in the DFT code, 2 runs (159 atoms): 40 to 41 s each on one H100.", "HSE06 relaxations and searches for lower states under strain of the perfect supercell, in the DFT code, 3 runs (160 atoms): 44 to 80 s each on one H200.", "HSE06 relaxations and searches for lower states under strain, in the DFT code, 2 runs (159 atoms): 203 to 213 s each on one H100.", "DD-r²SCAN relaxation and search for lower states of the perfect supercell, in the DFT code (160 atoms): 47 s on one H200.", "DD-r²SCAN relaxation and search for lower states, in the DFT code, 2 runs (159 atoms): 45 to 57 s each on one H100.", "r²SCAN relaxation and search for lower states of the perfect supercell, in the DFT code (160 atoms): 101 s on 8 vCPUs (AMD EPYC).", "r²SCAN relaxation and search for lower states, in the DFT code, 2 runs (159 atoms): 245 to 246 s each on 8 vCPUs (AMD EPYC).", "r²SCAN relaxation and search for lower states of the perfect supercell, in the DFT code (320 atoms): 248 s on 16 vCPUs (AMD EPYC).", "r²SCAN relaxation and search for lower states, in the DFT code, 2 runs (319 atoms): 524 to 722 s each on 16 vCPUs (Intel Xeon)."]}